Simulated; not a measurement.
{"formula": "CaAu2F8", "space_group": "P4/mcc", "property": "elastic stiffness", "method": {"name": "r²SCAN, from the stresses under strains of about 1% with the atoms relaxed, at 0 K", "program": "dft", "known_error": "In our tests of r²SCAN on semiconductors and insulators without moments, the bulk modulus was typically 6% from the measured one (167 crystals), and the shear modulus 4%, mostly too high (57)."}, "notes": ["The constants are the independent ones, in Voigt's notation, with x along a and y in the plane of a and b.", "The first three moduli are a polycrystal's, as Hill's means of Reuss's and Voigt's bounds, and they give the sound speeds and the Debye temperature. The hydrostatic bulk modulus is a single crystal's, in the limit of zero pressure. The minimum conductivity is Cahill's estimate of what vibrations alone would carry in the same solid fully disordered, at high temperature, and isn't the crystal's.", "An elastically stable crystal can still have unstable vibrations.", "The values leave out spin–orbit coupling.", "The remaining notes are on the crystal's structure and ground state.", "In our tests on compounds of Rh, Ir, Pd, Pt or Au with oxygen or a halogen, the gap in r²SCAN was typically 30 to 50% narrower than HSE06's, which may itself be too wide."], "values": {"bulk_modulus_GPa": 21.5, "shear_modulus_GPa": 17.8, "young_modulus_GPa": 41.8, "poisson_ratio": 0.18, "elastically_stable": true, "elastic_constants_GPa": {"C11": 39.0, "C12": 1.2, "C13": 16.6, "C33": 61.3, "C44": 21.5, "C66": 13.9}, "density_g_per_cm3": 5.49, "hydrostatic_bulk_modulus_GPa": 19.9, "bulk_modulus_bounds_GPa": [19.9, 23.1], "shear_modulus_bounds_GPa": [17.2, 18.4], "universal_anisotropy_index": 0.5, "bulk_over_shear_modulus": 1.21, "young_moduli_along_x_y_z_GPa": [34.2, 34.2, 47.6], "linear_compressibilities_along_x_y_z_per_TPa": [23.4, 23.4, 3.66], "longitudinal_sound_speed_km_per_s": 2.87, "transverse_sound_speed_km_per_s": 1.8, "mean_sound_speed_km_per_s": 1.98, "debye_temperature_K": 234, "minimum_lattice_thermal_conductivity_W_per_m_K": 0.56}, "structure": {"cell": {"a": 5.806, "c": 10.513}, "sites": [["Ca", "2a", 0, 0, 0.25], ["Au", "4e", 0, 0.5, 0], ["F", "16n", 0.1417, 0.3072, 0.1278]], "relaxed_in": "r²SCAN", "starting_structure": "a guess, made by putting other elements into another crystal's structure, and relaxing or resizing it with learned potentials"}, "ground_state": {"method": "r²SCAN", "program": "dft", "energy_above_hull_meV_per_atom": 0, "magnetic_order": "none"}, "run_times": {"this_property": ["r²SCAN relaxation in a fixed cell for the elastic constants, 5 runs (22 atoms, 75 k-points): from 9 s (2 steps) to 19 s (5 steps) on 16 vCPUs, summing to 75 s."]}}